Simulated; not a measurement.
{"property": "local vibrational modes of a defect", "host": "bixbyite Y₂O₃", "formula": "Y2O3", "defect": "Hf on a site of Y paired with an interstitial H", "symbol": "Hf_Y–H_i", "charge": "0", "space_group_of_the_host": "Ia-3", "series": ["Local modes of an interstitial H paired with another defect, in bixbyite Y₂O₃", "Local modes of Hf_Y–H_i in bixbyite Y₂O₃, by charge", "Local modes of Hf_Y–H_i(0) across hosts"], "method": "Every value is calculated by DFT, and not measured, in the plane-wave PAW program VASP 6.6.1, and is in the meta-GGA r²SCAN unless it's under another method's name. The cell has 80 sites, on the lattice of r²SCAN in our DFT code, with one mean-value k-point, a cutoff of 500 eV and the PAW files H_GW, Hf_sv_GW, O_GW_new and Y_sv. Each run began with a rough one in PBEsol. The form and spin that it starts from were the lowest at this charge in HSE06, in a search of many sites, shapes and spins in our DFT code, on an earlier build, in which this charge is stable for some Fermi levels. That leaves out states whose carrier spreads into the host's bands. Such a search misses a lower form in about 4% of cases. r²SCAN relaxed that start, and moved the light atom (H#1) by ±0.02 Å along three axes. The other force constants began as the perfect supercell's in r²SCAN, with guessed springs for new bonds. Those that a local mode needs were then calculated, by further moves along it, until at least 95% of it lay along calculated moves. That analysis is by our own code. To compare methods, the screened hybrid HSE06 and the GGAs PBEsol and RPBE were each set to relax the defect in that cell, and to move it there along the highest of those modes, up to three (only the highest of a degenerate set), allowing for a small change in their shape. All keep that one lattice. Each method's own would change its values. There is no dispersion term, spin–orbit coupling, temperature or zero-point expansion of the lattice.", "lab_check": "For modes of H, r²SCAN passed a check against 43 measured lines, mostly stretches, in Si, Ge, III–V and II–VI compounds and oxides. Taking the anharmonic fundamental where one is given, it was 3.3% off on average and 12% at worst, and its changes between defects in one host were 15% off, with the right sign in all 61 that were over 3%. Ten of those stretches have only a harmonic value, which was 5% too high on average. With the same anharmonic shifts, HSE06 was about 4% off (mostly too high), PBEsol 6% (mostly too low) and RPBE 3%. Over both H and heavier atoms, 45 isotope shifts were 4.6% off. Most of the measured lines were read in abstracts, reviews and tables, and no mode in a gap of the host's bands was among them.", "known_error": "In 95 defects in oxides, nitrides and other crystals with wide gaps, a cell of about twice this size changed local modes by 0.5% on average and 2.6% at most, but for one that relaxed otherwise. A 2×2×2 k-mesh changed those of about 120 defects by 0.2% on average and 3% at most. Harder PAW files at 950 eV changed 115 defects' modes by 0.5% on average and 7% at most. Moving every atom changed three defects' by at most 0.2%. A mode near a band's edge can count as local in one cell and not in another, and one can be missed if it's weakly localised, above all in a gap, or if it lies mostly on a displaced neighbour. Under 1,000 cm⁻¹ HSE06's values, which come from its forces, are now and then rough. ", "definitions": "A local mode here lies outside the perfect crystal's phonon bands (over 1% above their top, or in a gap and 2.5% clear of them), and has at least 30% of its kinetic energy on the light atoms and their neighbours. The defect's other atoms may have modes of their own, which are given apart, and only where they were calculated and lie over 2% above the bands. The point group is that of the atoms within about 3 Å of the defect, to 0.05 Å. Modes that it makes degenerate are given as one, at their mean, since the cell's shape and its k-points can split them, and can lower the point group too. Wavenumbers are harmonic unless they're called anharmonic, and are for each element's commonest isotope. Whether a mode shows in infrared absorption or Raman scattering isn't calculated. A light atom's force constants and own wavenumbers are with every other atom held, along its three principal axes, and aren't lines of a spectrum. Its quartiles are those of the wavenumbers among which its kinetic energy along that axis is shared once all atoms move. Inside the host's bands these are rough, since they rest mostly on the perfect crystal's force constants, and are no sharp lines. A small v is a vacancy.", "structure_in_r²SCAN": {"shape": "One Hf lies on a 6-fold site of Y, with 6 O at 2.06 to 2.13 Å. One H lies between the sites, with 4 Y at 2.29 to 2.35 Å and 6 O at 2.53 to 2.66 Å. Those two atoms are 4.35 Å apart.", "point_group": "C1", "atoms_Å": {"H#1": "0.000 0.000 0.000", "Y#2": "1.356 1.125 -1.456", "Y#3": "-1.480 -1.385 -1.076", "Y#4": "-1.119 1.482 1.407", "Y#5": "1.353 -1.338 1.379", "O#6": "0.481 2.481 0.094", "O#7": "-2.477 -0.063 0.506", "O#8": "0.124 -0.596 -2.511", "O#9": "0.061 -2.586 0.000", "O#10": "2.595 0.077 0.059", "O#11": "-0.059 -0.059 2.656", "Hf#12": "1.462 -1.454 -3.828"}, "largest_force_left_eV/Å": 0.01}, "electrons_in_r²SCAN": {"net_spin_μB": 0, "least_gap_within_one_spin_at_the_k_point_eV": 4.3, "energies_of_other_net_spins_above_it_unrelaxed_eV": {"2 μB": 4.6}}, "top_of_the_host's_phonon_bands_in_r²SCAN": "619 cm⁻¹, from the force constants of a perfect cell of 160 sites. Those lack the long-range field of the longest longitudinal optical waves, which may lie higher, or in a gap. Without that field a gap among the optical bands can also close, and a mode in it then isn't listed.", "local_modes": [{"r²SCAN_wavenumber_cm⁻¹": 1169, "degeneracy": 1, "lies": "89% above the host's phonon bands", "shares_of_its_kinetic_energy": {"H#1": 0.98}, "moves_for_a_longest_of_1": {"H#1": "-0.74 -0.66 0.13"}, "changes_of_bonds_with_those_moves": {"H#1–Y#2": 0.85, "H#1–Y#3": -0.82, "H#1–O#6": 0.8, "H#1–O#7": -0.78, "H#1–O#9": -0.66, "H#1–O#10": 0.77, "H#1–O#11": -0.16}, "direction_of_H#1's_move": "8° from a ⟨110⟩ direction", "isotopes_in_r²SCAN": [{"change": "D in place of H at H#1", "wavenumber_cm⁻¹": 837, "shift_cm⁻¹": -331.5, "ratio_of_H's_to_D's": 1.396}], "by_method_cm⁻¹": {"r²SCAN": 1169, "HSE06": 1167, "PBEsol": 1112, "RPBE": 1139}, "methods'_range_as_%_of_their_mean": 5.0}, {"r²SCAN_wavenumber_cm⁻¹": 1109, "degeneracy": 1, "lies": "79% above the host's phonon bands", "shares_of_its_kinetic_energy": {"H#1": 0.97}, "moves_for_a_longest_of_1": {"H#1": "0.36 -0.55 -0.75"}, "changes_of_bonds_with_those_moves": {"H#1–Y#2": -0.43, "H#1–Y#3": -0.45, "H#1–Y#4": 0.98, "H#1–O#6": 0.51, "H#1–O#7": 0.51, "H#1–O#8": -0.9, "H#1–O#9": -0.57, "H#1–O#10": -0.34, "H#1–O#11": 0.77}, "direction_of_H#1's_move": "16° from a ⟨111⟩ direction", "isotopes_in_r²SCAN": [{"change": "D in place of H at H#1", "wavenumber_cm⁻¹": 798, "shift_cm⁻¹": -311.1, "ratio_of_H's_to_D's": 1.39}], "by_method_cm⁻¹": {"r²SCAN": 1109, "HSE06": 1108, "PBEsol": 1054, "RPBE": 1081}, "methods'_range_as_%_of_their_mean": 5.0}, {"r²SCAN_wavenumber_cm⁻¹": 942, "degeneracy": 1, "lies": "52% above the host's phonon bands", "shares_of_its_kinetic_energy": {"H#1": 0.94}, "moves_for_a_longest_of_1": {"H#1": "-0.57 0.51 -0.64"}, "changes_of_bonds_with_those_moves": {"H#1–Y#2": -0.32, "H#1–Y#3": -0.36, "H#1–Y#4": -0.21, "H#1–Y#5": 1.0, "H#1–O#6": -0.38, "H#1–O#7": -0.44, "H#1–O#8": -0.5, "H#1–O#9": 0.54, "H#1–O#10": 0.59, "H#1–O#11": 0.66}, "direction_of_H#1's_move": "5° from a ⟨111⟩ direction", "isotopes_in_r²SCAN": [{"change": "D in place of H at H#1", "wavenumber_cm⁻¹": 696, "shift_cm⁻¹": -246.3, "ratio_of_H's_to_D's": 1.354}], "by_method_cm⁻¹": {"r²SCAN": 942, "HSE06": 942, "PBEsol": 919, "RPBE": 930}, "methods'_range_as_%_of_their_mean": 2.6}], "light_atoms_in_r²SCAN": [{"atom": "H#1", "neighbours_Å": {"Y#2": 2.286, "Y#3": 2.295, "Y#4": 2.33, "Y#5": 2.35, "O#6": 2.529, "O#7": 2.529, "O#8": 2.584, "O#9": 2.587, "O#10": 2.597, "O#11": 2.657}, "principal_axes": [{"axis": "0.74 0.66 -0.13", "force_constant_eV/Å²": 4.97, "own_wavenumber_cm⁻¹": 1158, "quartiles_cm⁻¹": [1170, 1170, 1170]}, {"axis": "-0.36 0.55 0.75", "force_constant_eV/Å²": 4.45, "own_wavenumber_cm⁻¹": 1096, "quartiles_cm⁻¹": [1110, 1110, 1110]}, {"axis": "-0.57 0.51 -0.64", "force_constant_eV/Å²": 3.12, "own_wavenumber_cm⁻¹": 918, "quartiles_cm⁻¹": [940, 940, 940]}], "harmonic_zero_point_energy_saved_by_D_meV": 57}], "bonds_by_method_Å": {"mean from H#1 to Y#2, Y#3, Y#4 and Y#5": {"r²SCAN": 2.315, "HSE06": 2.316, "PBEsol": 2.315, "RPBE": 2.311}}, "host_crystal": {"primitive_cell_Å": ["5.3045 5.3045 5.3045", "5.3045 -5.3045 -5.3045", "-5.3045 5.3045 -5.3045"], "supercell_matrices": {"80 sites": [[1, 0, 1], [0, 1, 1], [-1, -1, 0]]}}, "run_times": ["r²SCAN relaxation, force constants and local modes, in VASP, in the small cell (81 atoms): 1,511 s on 16 vCPUs (AMD EPYC).", "HSE06 relaxation and displacements, in VASP, in the small cell (81 atoms): 3,766 s on 32 vCPUs (Intel Xeon).", "PBEsol relaxation and displacements, in VASP, in the small cell (81 atoms): 799 s on 16 vCPUs (AMD EPYC).", "RPBE relaxation and displacements, in VASP, in the small cell (81 atoms): 869 s on 16 vCPUs (AMD EPYC).", "r²SCAN single point at another spin, in VASP, in the small cell (81 atoms): 422 s on 16 vCPUs (Intel Xeon)."]}